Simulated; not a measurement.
{"formula": "FrAuSiS3", "space_group": "C2/m", "property": "orbital make-up of the electronic states", "method": {"name": "r²SCAN+rVV10, with Löwdin's projections of the states", "program": "our DFT code", "known_error": "In our tests on 61 crystals, our DFT code and VASP agreed within 0.05 eV on a centre and 1 point on a share nine times in ten, but another choice of orbitals often changes a share by 10 to 60% of itself, and typically moves a centre by 0.1 eV, or by 0.3 for an early metal's d and 0.7 for a metal's p."}, "notes": ["Our DFT code projects the states on free atoms' orbitals, made orthogonal by Löwdin's method, and our own script averages over energy, so counts and shares are approximate.", "A shell's centre is the mean energy of the middle 80% of its filled states, over all its element's atoms, and its marks are the means around their 10% and 90% points. Its count includes its share of the bonds, so a formally empty shell has one too.", "Energies are from the valence-band top, and states are counted down to −12 eV, or −17 for Si 3p and S 3p. A shell may have gaps between its marks, so its centre is a mean and needn't be a level. Weight in a distant band can pull a mark far out, and the centre too.", "The shares of the highest filled and the lowest empty state are means over any states that are degenerate with them. Those within 0.3 eV can differ, since a flatter band nearby can outweigh that state.", "These states are calculated without spin–orbit coupling, which would split Au 5d.", "The remaining notes are on the crystal's structure and ground state.", "Nearly all the compounds of Fr from which the hull is built are copies of like elements' compounds, so a missing competing phase is likelier than usual.", "The gap in r²SCAN+rVV10 is typically 20 to 30% too narrow, by our tests."], "caution": "Some of these results are doubtful; see the notes after them.", "structure": {"cell": {"a": 13.048, "b": 7.252, "c": 7.955, "beta": 114.25}, "sites": [["Fr", "4i", 0.1639, 0, 0.7633], ["Au", "4g", 0, 0.2617, 0], ["Si", "4i", 0.439, 0, 0.6139], ["S", "4i", 0.3816, 0, 0.3156], ["S", "8j", 0.113, 0.2505, 0.3109]], "relaxed_in": "r²SCAN+rVV10", "starting_structure": "a guess, made by putting other elements into another crystal's structure, with its cell estimated from like compounds, by learned potentials and a fit to DFT's volumes"}, "values": {"filled_shells": {"Au 5d": {"electrons_per_atom": 9.6, "centre_eV": -2.95, "lower_mark_eV": -4.7, "upper_mark_eV": -1.5}, "Si 3p": {"electrons_per_atom": 2.2, "centre_eV": null, "lower_mark_eV": null, "upper_mark_eV": -2.6}, "S 3p": {"electrons_per_atom": 4.7, "centre_eV": -2.71, "lower_mark_eV": -6.0, "upper_mark_eV": -0.7}}, "shares_within_0.3_eV_of_the_valence_band_top_percent": {"S 3p": 82, "Au 5d": 15, "Si 3p": 1, "the rest": 2}, "shares_within_0.3_eV_of_the_conduction_band_bottom_percent": {"Si 3p": 24, "S 3p": 12, "Au 5d": 1, "the rest": 63}, "shares_of_the_highest_filled_state_percent": {"S 3p": 83, "Au 5d": 14, "Si 3p": 1, "the rest": 2}, "shares_of_the_lowest_empty_state_percent": {"Si 3p": 28, "S 3p": 11, "the rest": 62}}, "ground_state": {"method": "r²SCAN+rVV10", "program": "our DFT code", "energy_above_hull_meV_per_atom": 0, "magnetic_order": "none"}, "notes_on_the_results": {"notes": ["Part of Si 3p lies far down, among the s bands, which pull its lower mark down to −13.1 eV, and can pull its centre too, which comes out at −7.04 eV, so neither is given as a value.", "The rest of the states lies in shells that aren't named, such as most elements' outer s, or in no orbital, as between the atoms. At the conduction-band bottom it is so large that the named shells are a poor description. Most metals' empty p shells aren't projected on, so their neighbours' counts and shares take in part of that weight."]}, "run_times": {"this_property": ["Our DFT code, r²SCAN+rVV10 single point with density of states (12 atoms, 100 k-points, 800-point k-mesh for the density of states): 23 s on 16 vCPUs (AMD EPYC)."]}}